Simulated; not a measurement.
{"formula": "LiLuF4", "space_group": "I4_1/a", "property": "relaxed structure and ground state", "method": {"name": "r²SCAN+D3", "program": "dft", "in_general": "The crystal is relaxed with density functional theory in a plane-wave PAW code, using r²SCAN+D3, with spin. That is r²SCAN, a meta-GGA functional, with the D3(BJ) correction for dispersion forces. DFT starts from a learned potential's guess (PET-MAD or PET-OMat) where that lies near the starting structure, and from the starting structure too where the guess goes far. A few collinear magnetic orders are tried wherever a moment survives, and the relaxation keeps the starting symmetry unless such an order lowers it. All this is at 0 K, for perfectly ordered crystals, without zero-point energy, spin–orbit coupling or a Hubbard U. D3 adds an attraction between pairs of atoms, whose strength goes by their elements and their numbers of neighbours. It is used with Becke–Johnson damping and without its three-body term. D4 has one, but its pair terms differ too, since they depend on charges and have other fitted numbers. In the binding between layers, chains or molecules, that difference outweighed the triples in about half of 38 crystals that we compared. For some elements the pairs' strength can change abruptly with the number of neighbours, which put steps of up to 75 meV per atom in the energies of their measured crystals as we scaled the cells. Such steps turned up with Cr, Mn, Fe, Co, Ni, Ge, Mo, Tc, Ru, Pd, In, Sn, W, Re, Tl and Pb, though seldom with some of them."}, "caution": "Some of these results are doubtful; see the notes after them.", "values": {"volume_Å3_per_atom": 11.32, "density_g_per_cm3": 6.31, "formation_energy_eV_per_atom": -4.033, "band_gap_eV": 8.07, "least_direct_gap_eV": 8.1, "magnetic_order": "none"}, "structure": {"origin_choice": 2, "cell": {"a": 5.089, "c": 10.488}, "sites": [["Li", "4a", 0, 0.25, 0.125], ["Lu", "4b", 0, 0.25, 0.625], ["F", "16f", 0.1663, 0.032, 0.794]], "relaxed_in": "r²SCAN+D3", "starting_structure": "a guess, made by putting other elements into another crystal's structure, and relaxing or resizing it with learned potentials", "before_relaxation": {"space_group": "I4_1/a", "origin_choice": 2, "cell": {"a": 5.132, "c": 10.507}, "sites": [["Li", "4a", 0, 0.25, 0.125], ["Lu", "4b", 0, 0.25, 0.625], ["F", "16f", 0.1673, 0.0328, 0.7937]]}}, "notes_on_the_results": {"notes": ["Relaxed LiLuF₄: space group I4_1/a, 12 atoms in the primitive cell, 11.32 Å³ per atom, 6.31 g/cm³", "Neighbours: Li has 4 F at 1.87 Å [LiF₄ tetrahedron, angles 102 to 126°]. Lu has 8 F (4 at 2.20 and 4 at 2.26 Å) [LuF₈ triangular dodecahedron]. F has 1 Li at 1.87 Å and 2 Lu at 2.20 and 2.26 Å. The shortest Li–Lu distance is 3.60 Å, Li–Li 3.65 Å and Lu–Lu 3.65 Å.", "Formation energy: −4.033 eV per atom, from bcc Li (space group Im-3m), hcp Lu (space group P6_3/mmc, ferromagnetic in r²SCAN+D3, unlike the real metal; the moments lower it by about 25 meV per atom) and F₂ molecules.", "r²SCAN puts Lu's filled 4f levels above fluorine's 2p band, so a fluoride's gap can be too narrow in r²SCAN. In our tests two Lu fluorides' gaps lay 1.2 to 1.3 eV under those with Y in place of Lu, against HSE06's 0.2 to 0.3.", "Magnetism: no moments survive from a start with parallel spins.", "Band gap (r²SCAN+D3): 8.07 eV, indirect, from a point near k = (0.53, 0.19, 0) to Γ. The least direct gap is 8.10 eV, at Γ. Here k is in the reciprocal axes of the conventional cell."], "on_the_method": {"caveats": ["r²SCAN puts Lu's filled 4f levels above fluorine's 2p band, so a fluoride's gap can be too narrow in r²SCAN. In our tests two Lu fluorides' gaps lay 1.2 to 1.3 eV under those with Y in place of Lu, against HSE06's 0.2 to 0.3."]}}, "run_times": {"this_calculation": ["The learned potential PET-MAD, first guess at the structure, which DFT may not use (12 atoms): 15 s on 4 vCPUs (Intel Xeon).", "r²SCAN+D3 single point, 2 runs (12 atoms): 7 s (288 k-points) and 18 s (75 k-points, spin-polarised) on 4 vCPUs.", "r²SCAN+D3 relaxation (12 atoms, 75 k-points, 6 steps): 21 s on 4 vCPUs (Intel Xeon).", "r²SCAN+D3 single point with band energies, 2 runs (12 atoms, 75 k-points): 10 s (bands at 13 k-points) and 19 s (bands at 81 k-points) on 4 vCPUs (Intel Xeon).", "s-dftd3, D3 dispersion energies at several volumes (12 atoms): 1 s on 4 vCPUs (Intel Xeon).", "Together these used 6.1 vCPU-minutes."]}}